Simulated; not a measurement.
{"material": "Pn-3m Cu₂O(111) on P6₃/mmc LiO(0001)", "family": "junctions of semiconductors and insulators", "design": {"substrate": "LiO", "film": "Cu2O", "fit": 1}, "method": "One abrupt interface between two stoichiometric slabs in vacuum, at 0 K, with the film strained to the substrate. Indices are on the axes of each space group's standard setting. Each crystal was relaxed beforehand in r²SCAN+rVV10 in VASP. The learned potential PET-MAD ranked its faces and endings, and with D3 chose the arrangement, and but for magnetic metals and some other magnets set the film's thinning and inner displacements and each slab's far face, which DFT holds as they are. r²SCAN+rVV10 in our DFT code (PAW, 480 eV, dipole correction) relaxed up to 6 Å on each side of the interface, and the same atoms of each slab alone, for up to three pairs of endings. The values are those of the pair with the highest work of separation less the cost of its two cuts, which is the potential's less what the bare slabs gain in DFT. Band edges are those of the unstrained bulk crystals in HSE06, plus any spin–orbit shift from r²SCAN in VASP, lined up by the atoms' potentials in each slab's middle, and followed to the interface along any field there.", "check_against_measurements": {"summary": "The valence offsets were compared with published measurements on 103 pairs, whatever face was measured, and the conduction offsets on 40, many of them derived from measured gaps. They were 0.91 and 0.93 eV off (root mean square). Half of the valence offsets were within 0.38 eV, but 19 missed by over 1 eV, and the worst by 3.9 eV. Sorted afterwards, those with a face that is said to be made neutral by a partly filled plane, or with a warning of a field, did no better than predicting no change, and those with a gap of over 6 eV were about 1.2 eV off. The work and the dipole are unchecked. About a fifth of the library was added after this comparison: most of its magnets, ordered alloys and semimetals, every crystal of over 24 atoms, and those with Pr, Nd or a noble gas.", "properties": {"valence offset": {"bar": "missed, with a mean error in a change of 0.92 eV, against a bar of 0.35 and 1.76 for predicting no change", "least_change_taken_as_resolved": "0.95 eV"}, "conduction offset": {"bar": "missed, with a mean error in a change of 0.70 eV, against a bar of 0.35 and 1.42 for predicting no change", "least_change_taken_as_resolved": "0.95 eV"}}}, "warnings": ["Nothing tests how far the two crystals would react in time, or whether this interface could be grown. Other faces, endings or oxygen contents can give very different values."], "caution": "Some of these results are doubtful; see the notes after them.", "substrate": {"formula": "LiO", "space_group": "P6_3/mmc", "lattice_lengths_A": [3.1, 3.1, 7.562], "face": "(0001)", "cells_in_the_ending": 2, "outer_planes_before_relaxing": "Li, O₂ at 1.1 Å, Li₂ at 1.9 Å, O₂ at 2.7 Å", "on_the_relaxed_bare_face": "each element's outermost atom lies at a depth of 0.0 Å for Li and 0.6 Å for O", "hse06_gap_eV": 4.36, "r2scan_rvv10_gap_without_spin_orbit_coupling_eV": 2.72, "spin_orbit_coupling_included": false, "bare_ionisation_energy_eV": 4.11, "bare_electron_affinity_eV": -0.25}, "film": {"formula": "Cu2O", "space_group": "Pn-3m", "lattice_lengths_A": [4.24, 4.24, 4.24], "face": "(111)", "cells_in_the_ending": 1, "outer_planes_before_relaxing": "O, Cu₄ at 0.6 Å, O at 1.2 Å, O at 2.4 Å", "on_the_relaxed_bare_face": "each element's outermost atom lies at a depth of 0.0 Å for O and 0.5 Å for Cu", "note": "The lattice lengths are the unstrained crystal's, and the bare levels the strained film's.", "hse06_gap_eV": 1.95, "r2scan_rvv10_gap_without_spin_orbit_coupling_eV": 0.79, "spin_orbit_coupling_included": true, "bare_ionisation_energy_eV": 5.59, "bare_electron_affinity_eV": 3.64}, "fit": "1 cell of Cu₂O(111) on 4 of LiO(0001), with [1-10] along [11-20], in 33.3 Å² and 134 atoms; the film is strained by +3.4% and +3.4% in the plane and −5.7% along its normal", "values": {"valence_offset_eV": 0.33, "conduction_offset_eV": -2.08, "work_of_separation_J_per_m2": 1.21, "shortest_distance_across_A": 1.75, "interface_dipole_eV": 1.81, "alignment": "straddling (type I), with the lower conduction edge in Cu₂O and the higher valence edge in Cu₂O"}, "standard_errors": {}, "definitions": {"valence_offset_eV": "The film's valence edge less the substrate's.", "conduction_offset_eV": "The film's conduction edge less the substrate's.", "work_of_separation_J_per_m2": "The energy to part the interface into two relaxed slabs, with the film still strained.", "shortest_distance_across_A": "The shortest distance between an atom of the substrate and one of the film.", "interface_dipole_eV": "How far joining raises the film's levels against the substrate's, from where a common vacuum level puts them."}, "search": ["the learned potential PET-MAD, with D3's dispersion, relaxed 32 placings, and has a work of separation of 1.49 J/m² for this one", "LiO(0001) is made neutral by a partly filled outer plane, and ends, before relaxing and in 2 cells of its face, in Li, O₂ at 1.1 Å, Li₂ at 1.9 Å, O₂ at 2.7 Å", "Cu₂O ends, before relaxing and in one cell of its face, in O, Cu₄ at 0.6 Å, O at 1.2 Å, O at 2.4 Å"], "other_endings": [], "bonding": "shortest distance across 1.75 Å (Cu–O, the film's atom first); contacts within 1.17 times their covalent radii and 0.7 Å of both atoms' shortest: Cu–O 3.0 per nm² at 1.75 Å, O–Li 6.0 per nm² at 1.86–2.21 Å, Cu–Li 6.0 per nm² at 2.57 Å", "structure": {"cell_A": [[-6.201, 0.0, 0.0], [3.1, -5.37, 0.0], [0.0, 0.0, 51.84]], "symbols": "Li O O Li Li O O Li Li O O Li Li O O Li Li O O Li Li O O Li Li O O Li Li O O Li Li O O Li Li O O Li Li O O Li Li O O Li Li O O Li Li O O Li Li O O Li Li O O Li Li O O Li Li O O Li Li O O Li Li O O Li O Cu Cu Cu Cu O O Cu Cu Cu Cu O O Cu Cu Cu Cu O O Cu Cu Cu Cu O O Cu Cu Cu Cu O O Cu Cu Cu Cu O O Cu Cu Cu Cu O O Cu Cu Cu Cu O O Cu Cu Cu Cu O", "substrate_atoms": 80, "positions_from_the_learned_potential_A": [[1.52, -2.71, 6.56], [-1.48, -0.86, 7.29], [-3.14, -3.61, 7.13], [-0.08, -1.84, 8.04], [-1.46, -4.42, 7.82], [-1.53, -0.89, 8.81], [-3.13, -3.59, 8.66], [-4.64, -2.68, 9.83], [-1.56, -2.69, 9.85], [-0.0, -1.79, 10.95], [-1.55, -4.48, 10.95], [-1.55, -0.9, 11.72], [-3.1, -3.58, 11.72], [-0.0, -1.79, 12.49], [-1.55, -4.48, 12.49], [1.55, -2.69, 13.61], [-1.55, -2.69, 13.61], [-1.55, -0.9, 14.73], [-3.1, -3.58, 14.73], [-0.0, -1.79, 15.5], [-1.55, -4.48, 15.5], [-1.55, -0.9, 16.27], [-3.1, -3.58, 16.27], [1.55, -2.69, 17.39], [-1.55, -2.69, 17.39], [-0.0, -1.79, 18.51], [-1.55, -4.48, 18.51], [-1.55, -0.9, 19.28], [-3.1, -3.58, 19.28], [-0.01, -1.8, 20.01], [-1.55, -4.47, 20.01], [-4.69, -2.55, 21.28], [-1.51, -2.67, 21.36], [-1.6, -0.9, 22.35], [-3.08, -3.58, 22.14], [0.44, -1.54, 23.62], [-1.55, -4.76, 23.27], [-1.45, -0.87, 23.83], [-2.98, -3.52, 23.61], [-1.54, -2.68, 24.41], [-0.03, -0.02, 6.56], [0.07, -3.54, 7.29], [-4.69, -0.92, 7.13], [1.47, -4.53, 8.04], [-3.01, -1.73, 7.82], [0.02, -3.57, 8.81], [-4.68, -0.91, 8.66], [-3.09, -5.37, 9.83], [-3.11, -0.01, 9.85], [1.55, -4.48, 10.95], [-3.1, -1.79, 10.95], [-0.0, -3.58, 11.72], [-4.65, -0.9, 11.72], [1.55, -4.48, 12.49], [-3.1, -1.79, 12.49], [0.0, 0.0, 13.61], [-3.1, 0.0, 13.61], [-0.0, -3.58, 14.73], [-4.65, -0.9, 14.73], [1.55, -4.48, 15.5], [-3.1, -1.79, 15.5], [-0.0, -3.58, 16.27], [-4.65, -0.9, 16.27], [0.0, 0.0, 17.39], [-3.1, 0.0, 17.39], [1.55, -4.48, 18.51], [-3.1, -1.79, 18.51], [-0.0, -3.58, 19.28], [-4.65, -0.9, 19.28], [1.55, -4.48, 20.02], [-3.1, -1.79, 20.01], [-6.09, -0.12, 21.28], [-3.25, -0.09, 21.3], [-0.02, -3.64, 22.35], [-4.68, -0.92, 22.24], [1.66, -4.41, 23.0], [-3.34, -1.65, 23.27], [0.08, -3.51, 23.83], [-4.31, -0.71, 24.86], [0.39, -5.14, 24.77], [-4.8, -1.49, 45.28], [-1.1, -3.7, 44.47], [-3.31, -0.57, 44.78], [1.32, -3.23, 44.77], [-0.09, -0.58, 44.78], [1.4, -5.07, 44.45], [-2.12, -3.02, 43.01], [1.19, -4.94, 42.59], [-0.61, -2.11, 42.48], [-2.19, -4.79, 42.45], [-3.67, -2.14, 42.57], [-5.22, -1.24, 42.09], [0.96, -4.81, 40.76], [-5.24, -1.23, 40.28], [-3.69, -3.92, 40.28], [-2.14, -1.23, 40.28], [-0.59, -3.92, 40.28], [-2.14, -3.02, 39.8], [-5.24, -1.23, 38.45], [-2.14, -3.02, 37.97], [-3.69, -0.34, 37.97], [0.96, -3.02, 37.97], [-0.59, -0.34, 37.97], [0.96, -4.81, 37.49], [-2.14, -3.02, 36.14], [0.96, -4.81, 35.66], [-0.59, -2.13, 35.66], [-2.14, -4.81, 35.66], [-3.69, -2.13, 35.66], [-5.24, -1.23, 35.18], [0.96, -4.81, 33.83], [-5.24, -1.23, 33.35], [-3.69, -3.92, 33.35], [-2.14, -1.23, 33.35], [-0.59, -3.92, 33.35], [-2.14, -3.02, 32.87], [-5.24, -1.23, 31.52], [-2.14, -3.02, 31.04], [-3.69, -0.34, 31.04], [0.96, -3.02, 31.04], [-0.59, -0.34, 31.04], [0.96, -4.81, 30.55], [-2.16, -3.04, 29.24], [1.05, -4.77, 28.7], [-0.61, -2.14, 28.76], [-2.19, -4.84, 28.78], [-3.74, -2.16, 28.78], [-5.27, -1.25, 28.29], [1.05, -4.76, 26.84], [-4.81, -0.99, 26.5], [-3.57, -3.84, 26.57], [-2.13, -1.25, 26.78], [-0.6, -3.91, 26.78], [-2.03, -2.96, 26.21]], "relaxed_positions_A": [[1.52, -2.71, 6.56], [-1.48, -0.86, 7.29], [-3.14, -3.61, 7.13], [-0.08, -1.84, 8.04], [-1.46, -4.42, 7.82], [-1.53, -0.89, 8.81], [-3.13, -3.59, 8.66], [-4.64, -2.68, 9.83], [-1.56, -2.69, 9.85], [0.0, -1.79, 10.95], [-1.55, -4.48, 10.95], [-1.55, -0.9, 11.72], [-3.1, -3.58, 11.72], [0.0, -1.79, 12.49], [-1.55, -4.48, 12.49], [1.55, -2.69, 13.61], [-1.55, -2.69, 13.61], [-1.55, -0.9, 14.73], [-3.1, -3.58, 14.73], [0.0, -1.79, 15.5], [-1.55, -4.48, 15.5], [-1.55, -0.9, 16.27], [-3.1, -3.58, 16.27], [1.55, -2.69, 17.39], [-1.55, -2.69, 17.39], [0.0, -1.79, 18.51], [-1.55, -4.48, 18.51], [-1.55, -0.9, 19.28], [-3.1, -3.58, 19.28], [-0.01, -1.8, 20.02], [-1.55, -4.47, 20.02], [-4.7, -2.54, 21.24], [-1.5, -2.66, 21.32], [-1.6, -0.89, 22.35], [-3.06, -3.56, 22.2], [0.45, -1.54, 23.64], [-1.54, -4.76, 23.29], [-1.47, -0.88, 23.83], [-2.99, -3.52, 23.65], [-1.54, -2.68, 24.48], [-0.03, -0.02, 6.56], [0.07, -3.54, 7.29], [-4.69, -0.92, 7.13], [1.47, -4.53, 8.04], [-3.01, -1.73, 7.82], [0.02, -3.57, 8.81], [-4.68, -0.91, 8.66], [-3.09, -5.37, 9.83], [-3.11, -0.01, 9.85], [1.55, -4.48, 10.95], [-3.1, -1.79, 10.95], [0.0, -3.58, 11.72], [-4.65, -0.9, 11.72], [1.55, -4.48, 12.49], [-3.1, -1.79, 12.49], [0.0, 0.0, 13.61], [-3.1, 0.0, 13.61], [0.0, -3.58, 14.73], [-4.65, -0.9, 14.73], [1.55, -4.48, 15.5], [-3.1, -1.79, 15.5], [0.0, -3.58, 16.27], [-4.65, -0.9, 16.27], [0.0, 0.0, 17.39], [-3.1, 0.0, 17.39], [1.55, -4.48, 18.51], [-3.1, -1.79, 18.51], [0.0, -3.58, 19.28], [-4.65, -0.9, 19.28], [1.55, -4.48, 20.02], [-3.1, -1.79, 20.02], [-6.1, -0.11, 21.24], [-3.24, -0.08, 21.26], [-0.02, -3.63, 22.35], [-4.68, -0.92, 22.23], [1.65, -4.42, 23.03], [-3.34, -1.64, 23.29], [0.06, -3.52, 23.83], [-4.33, -0.71, 24.85], [0.39, -5.15, 24.83], [-4.8, -1.49, 45.36], [-1.1, -3.7, 44.54], [-3.32, -0.57, 44.86], [1.31, -3.23, 44.84], [-0.1, -0.58, 44.86], [1.4, -5.07, 44.52], [-2.12, -3.02, 43.09], [1.19, -4.94, 42.67], [-0.61, -2.11, 42.55], [-2.19, -4.79, 42.52], [-3.67, -2.14, 42.64], [-5.22, -1.24, 42.16], [0.96, -4.81, 40.83], [-5.24, -1.23, 40.36], [-3.69, -3.92, 40.35], [-2.14, -1.23, 40.36], [-0.59, -3.92, 40.36], [-2.14, -3.02, 39.88], [-5.24, -1.23, 38.52], [-2.14, -3.02, 38.05], [-3.69, -0.34, 38.04], [0.96, -3.02, 38.05], [-0.59, -0.34, 38.05], [0.96, -4.81, 37.57], [-2.14, -3.02, 36.22], [0.96, -4.81, 35.74], [-0.59, -2.13, 35.74], [-2.14, -4.81, 35.74], [-3.69, -2.13, 35.74], [-5.24, -1.23, 35.26], [0.96, -4.81, 33.91], [-5.24, -1.23, 33.43], [-3.69, -3.92, 33.43], [-2.14, -1.23, 33.43], [-0.59, -3.92, 33.43], [-2.14, -3.02, 32.95], [-5.24, -1.23, 31.6], [-2.14, -3.02, 31.12], [-3.69, -0.34, 31.12], [0.96, -3.02, 31.12], [-0.59, -0.34, 31.12], [0.96, -4.81, 30.62], [-2.16, -3.03, 29.32], [1.05, -4.76, 28.77], [-0.59, -2.13, 28.84], [-2.18, -4.84, 28.85], [-3.73, -2.15, 28.85], [-5.26, -1.25, 28.32], [1.06, -4.76, 26.9], [-4.79, -0.98, 26.52], [-3.56, -3.84, 26.65], [-2.14, -1.25, 26.86], [-0.61, -3.91, 26.86], [-2.02, -2.96, 26.26]], "largest_force_eV_per_A": 0.021}, "notes_on_the_results": {"warnings": ["LiO's bare levels, and so the dipole, are those of its partly filled plane, and may be far from a real surface's. So may the line-up, where the crystals hardly bond.", "The joined cell has next to no gap in r²SCAN, so the offsets depend on how the states there are filled.", "The crystals have begun to react or mix, and the values include that. These atoms have lost at least half of their shortest bonds to their own crystal, and are bonded to the other: 1 O of LiO (from O to Cu).", "Alone, the slab of Cu₂O has rearranged, moving an atom of Cu by 1.4 Å. Its bare levels are that slab's, and the work is measured against it."]}, "run_times": ["structure search with the learned potential PET-MAD and D3 (134 atoms): 211 s on 16 vCPUs (Intel Xeon).", "r²SCAN+rVV10 potentials and edges of a bulk crystal in our DFT code, 2 runs (6 to 8 atoms): 4 to 6 s each on 16 vCPUs (AMD EPYC).", "HSE06 band edges of a bulk crystal in our DFT code, 2 runs (6 to 8 atoms): 3 to 9 s each on 16 vCPUs (AMD EPYC).", "r²SCAN+rVV10 relaxation of a slab in our DFT code, 3 runs (54 to 134 atoms): 86 to 472 s each on 16 vCPUs (Intel Xeon).", "r²SCAN+rVV10 single point of a slab in our DFT code, 3 runs (54 to 134 atoms): 34 to 157 s each on 16 vCPUs (AMD EPYC, Intel Xeon)."]}